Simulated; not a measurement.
{"formula": "Pd6AuSb", "space_group": "P4/mmm", "property": "plasma frequency and Fermi velocity", "method": {"name": "r²SCAN", "program": "The DFT code and BoltzTraP2 26.3.1", "known_error": "In our tests on 28 metals, its plasma frequencies missed the measured ones by 13% in the median and were mostly too high, most of all in the magnets Fe and FeSn, at 1.7 and 2.6 times the measured."}, "notes": ["BoltzTraP2 interpolated the bands from 1024 irreducible k-points. The sums over the Fermi surface are at 300 K, without spin–orbit coupling. The plasma frequency is Drude's, unscreened. All electrons are taken to have one mean free path λ, which isn't calculated. Correlations that make electrons heavier are left out."], "caution": "The crystal's structure or ground state is in some doubt; see the notes after the results.", "structure": {"cell": {"a": 5.624, "c": 4.005}, "sites": [["Pd", "2e", 0, 0.5, 0.5], ["Pd", "4j", 0.252, 0.252, 0], ["Au", "1b", 0, 0, 0.5], ["Sb", "1d", 0.5, 0.5, 0.5]], "relaxed_in": "r²SCAN", "starting_structure": "a guess, made by putting other elements into another crystal's structure, and relaxing or resizing it with learned potentials"}, "values": {"plasma_frequency_eV": 4.51, "rms_fermi_velocity_1e5_m_per_s": 4.08, "resistivity_times_mean_free_path_1e-16_ohm_m2": 11.6, "lowest_plasma_frequency_eV": 4.49, "highest_plasma_frequency_eV": 4.56, "resistivity_times_mean_free_path_along_best_axis_1e-16_ohm_m2": 11.4, "resistivity_times_mean_free_path_along_worst_axis_1e-16_ohm_m2": 11.7}, "ground_state": {"method": "r²SCAN", "program": "dft", "energy_above_hull_meV_per_atom": 11, "magnetic_order": "none"}, "notes_on_the_results": {"notes": ["The plasma frequency is 4.49 eV in the ab plane and 4.56 along c, with a root mean square of 4.51. On their own k-mesh, these sums have 0.74 states per eV and atom at the Fermi level.", "The resistivity times λ is 11.7 × 10⁻¹⁶ Ω m² in the ab plane and 11.4 along c, with a harmonic mean of 11.6.", "The remaining notes are on the crystal's structure and ground state.", "Learned potentials relaxed some other structures of this formula and put them higher, and DFT didn't calculate them, so one may still be lower."]}, "run_times": {"this_property": ["r²SCAN single point with band energies, 2 runs (8 atoms, 350 k-points): 15 s (bands at 70 k-points) and 23 s (bands at 164 k-points) on 4 vCPUs (AMD EPYC).", "r²SCAN single point with band energies, 5 runs (8 atoms, 350 k-points): from 10 s (bands at 392 k-points) to 25 s (bands at 320 k-points) on 16 vCPUs (AMD EPYC), summing to 86 s.", "BoltzTraP2, band interpolation and Boltzmann transport, 4 runs (8 atoms, 8 bands): from 7 s (70 irreducible k-points) to 17 s (1,024 irreducible k-points) on 4 vCPUs, summing to 41 s.", "Together these used 28 vCPU-minutes."]}}